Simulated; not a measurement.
{"formula": "CaAgP3O9", "space_group": "P-1", "property": "effective masses", "method": {"name": "r²SCAN without spin–orbit coupling or phonons, as the bare bands' conductivity masses, averaged over each edge's carriers at 300 K", "program": "The DFT code and BoltzTraP2 26.3.1", "known_error": "We have no test on bands as narrow as its holes', whose masses depend strongly on the functional, and whose real carriers often hop as small polarons, while in our tests the electrons' masses of 12 semiconductors were 8% off HSE06's."}, "notes": ["A carrier's mass is the harmonic mean over directions.", "The distance to the next band is the least at one k-point, among the states within 0.1 eV of the edge.", "A density-of-states mass gives the effective density of states at 300 K, and can lie under the conductivity mass where a band isn't parabolic.", "Coordinates of k are in the reciprocal axes of the conventional cell.", "The remaining notes are on the crystal's structure and ground state.", "r²SCAN puts Cu's and Ag's filled d levels too high, so such a compound's gap is typically 0.8 to 1.5 eV too narrow, and can close."], "values": {"electron_mass_mₑ": 0.63, "electron_masses_by_direction_mₑ": {"normal to the ab plane": 0.59, "at 2° from b": 0.64, "at 5° from a": 0.67}, "electron_density_of_states_mass_mₑ": 0.62, "effective_density_of_conduction_states_at_300_K_per_cm3": 1.2e+19, "conduction_bottom_at": "Γ", "distance_to_the_next_conduction_band_eV": 2.1, "hole_mass_mₑ": 9.0, "hole_masses_by_direction_mₑ": {"at 21° from [01−1]": 6.2, "at 17° from [011]": 8.3, "at 7° from the normal to the bc plane": 20}, "hole_density_of_states_mass_mₑ": 7.1, "effective_density_of_valence_states_at_300_K_per_cm3": 4.7e+20, "valence_top_at": "zone-boundary point k = (0, 0.5, 0.5)", "distance_to_the_next_valence_band_eV": 0.03}, "structure": {"cell": {"a": 6.735, "b": 6.982, "c": 7.732, "alpha": 83.08, "beta": 82.16, "gamma": 83.71}, "sites": [["Ag", "2i", 0.0173, 0.1045, 0.1628], ["Ca", "2i", 0.4929, 0.7713, 0.8655], ["P", "2i", 0.1218, 0.609, 0.2227], ["P", "2i", 0.3223, 0.8277, 0.4448], ["P", "2i", 0.3274, 0.2972, 0.7802], ["O", "2i", 0.1155, 0.3632, 0.7173], ["O", "2i", 0.1776, 0.7566, 0.0712], ["O", "2i", 0.182, 0.4005, 0.2074], ["O", "2i", 0.1953, 0.6648, 0.3975], ["O", "2i", 0.2834, 0.8336, 0.6383], ["O", "2i", 0.2944, 0.009, 0.3242], ["O", "2i", 0.3273, 0.1113, 0.9011], ["O", "2i", 0.4125, 0.4539, 0.8528], ["O", "2i", 0.4483, 0.2641, 0.5917]], "relaxed_in": "r²SCAN", "starting_structure": "a guess, made by putting other elements into another crystal's structure, and relaxing or resizing it with learned potentials"}, "ground_state": {"method": "r²SCAN", "program": "dft", "energy_above_hull_meV_per_atom": 0, "magnetic_order": "none"}, "run_times": {"this_property": ["r²SCAN single point with band energies, 5 runs (28 atoms, 36 k-points): from 17 s (bands at 320 k-points) to 30 s (bands at 301 k-points) on 16 vCPUs (AMD EPYC), summing to 2.0 min.", "BoltzTraP2, band interpolation and Boltzmann transport (28 atoms, 5 bands, 591 irreducible k-points): 10 s on 4 vCPUs (AMD EPYC).", "Together these used 33 vCPU-minutes."]}}